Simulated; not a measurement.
{"formula": "Ti4SiBi2", "space_group": "I4/mcm", "property": "magnetic ground state among collinear orders", "method": {"name": "r²SCAN", "program": "dft", "known_error": "On metals with no moment on V to Ni or in an f shell in our tests, it told rightly whether a magnet has a net moment or is an antiferromagnet in 4 of 7, gave moments to 7 of 18 that have no magnetic order, and made weak magnets' moments several times too large. Its competing phases and elements may have used any of our builds. Put on one zero, their energies agreed within 0.13 meV per atom in nine of ten, but about one magnetic run in fifty ended in another state."}, "notes": ["The moments are spins alone, and a site's is that within a sphere whose radius is about 0.4 of its atom's shortest bond.", "The values with spin–orbit coupling rest on a further run, with no atom moved and the spins started along c. All the others leave it out."], "caution": "Some of these results are doubtful; see the notes after them.", "structure": {"cell": {"a": 10.535, "c": 4.922}, "sites": [["Ti", "16k", 0.083, 0.1986, 0], ["Si", "4a", 0, 0, 0.25], ["Bi", "8h", 0.1405, 0.6405, 0]], "relaxed_in": "r²SCAN", "starting_structure": "a guess, made by putting other elements into another crystal's structure, and relaxing or resizing it with learned potentials"}, "values": {"magnetic_order": "antiferromagnetic", "kind_of_order_is_decided_in_this_method": false, "net_moment_μB_per_formula_unit": 0.0, "site_moments_μB": {"Ti": [0.46, -0.46]}, "with_spin_orbit": {"sizes_of_spin_moments_μB": {"Ti": 0.48}}, "without_it_on_the_same_k_points": {"sizes_of_spin_moments_μB": {"Ti": 0.46}}, "list_of_orders": [{"order": "the ground state's order (spins opposed in all of the Ti–Ti pairs at 3.00 Å, none at 3.02 Å, all at 3.28 Å and all at 4.46 Å)", "energy_meV_per_magnetic_atom": -7.4}, {"order": "spins opposed in none of the Ti–Ti pairs at 3.00 Å, all at 3.02 Å, none at 3.28 Å and all at 4.46 Å", "energy_meV_per_magnetic_atom": -5.8}, {"order": "spins opposed in none of the Ti–Ti pairs at 3.00 Å, half at 3.02 Å, half at 3.28 Å and half at 4.46 Å", "energy_meV_per_magnetic_atom": -3.6}, {"order": "spins opposed in none of the Ti–Ti pairs at 3.00 Å, half at 3.02 Å, half at 3.28 Å and all at 4.46 Å (0.3 μB on Ti)", "energy_meV_per_magnetic_atom": -2.6}, {"order": "parallel spins (0.3 μB on Ti)", "energy_meV_per_magnetic_atom": 0}]}, "ground_state": {"method": "r²SCAN", "program": "dft", "energy_above_hull_meV_per_atom": 0}, "notes_on_the_results": {"notes": ["By their coarse meshes of k-points, the list's energies can be several meV off.", "The magnetic order is undecided, since the lowest states are too close to rank with confidence. One of them has a net moment of 0.9 μB per formula unit, and the values are for another. Spins are opposed in half of the Ti–Ti pairs at 3.01 Å and in all at 3.21 Å. DFT often gives a metal weak moments that the real one lacks, so this one's may not be real.", "This is the lowest state found from 33 collinear starts. The list's distances and energies, per Ti, are from rougher runs with fewer k-points, on the structure relaxed from parallel spins. With the two compared states relaxed and with the full k-points, this state lies 7.9 meV per Ti below parallel spins. The list leaves out further states, from −2.4 up."]}}